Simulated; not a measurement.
{"title": "Cl dissolved in NbB₂, between its sites and at its vacancies", "series": ["Cl in conducting borides, oxides and phosphides, at vacancies", "Cl in conducting borides, oxides and phosphides, between the sites", "Light impurities in NbB₂, at B vacancies", "Light impurities in NbB₂, at Nb vacancies", "Light impurities in NbB₂, between the sites"], "method": "Plane-wave PAW DFT in VASP 6.6.1, in a neutral periodic cell of the ideal crystal, of fixed size, with no spin–orbit coupling. The supercells have no spin, though PBEsol tested the guest's main structures for a moment. The learned potentials PET-OMat-S 1.0 and PET-MAD-S 1.6 proposed structures and shaped the optimiser's steps, and give none of the values. r²SCAN relaxed them with quicker settings: a coarse 2×2×2 k-mesh, a smearing of 0.2 eV, a cutoff of 400 eV, and softer PAW datasets, some with fewer semicore shells. Those also gave the guest's force constants, by central differences with the host held still. Its final energies are single points at 500 eV, with the recommended or harder datasets, on a 5×5×5 mesh in the coarse mesh's density (Harris's energy), extrapolated from a smearing of 0.1 eV to none. For those each structure was given any symmetry that it had within 0.1 Å, and stretched to those datasets' lattice, which was relaxed at 800 eV. r²SCAN+rVV10, PBEsol and RPBE gave single points at those structures on the coarse mesh, stretched to each one's own lattice (for r²SCAN+rVV10 only to first order, by the pressure), and take r²SCAN's correction for the mesh and its force constants. Each relaxed its own gases and elements.", "search": "Each potential relaxed the guest from starts all over the crystal and within 2.8 Å of each vacancy, and shook the lowest forms. Forms with a neighbour of another element in the vacancy, and the guest at that neighbour's site, were also sought. r²SCAN screened the unlike low ones by single points, and relaxed the likeliest. A lower form can be missed, and the guest meets no other defect or guest. Twenty random cases were searched again, harder and from another seed but with the same potentials. They gave no lower interstitial, and one trap that was 0.04 eV lower. ", "definitions": "A solution energy is that of putting one guest atom in the crystal, in the lowest form found, and is positive where that costs energy. It's static unless it has the zero-point energies, of the guest and the gas alone. At a vacancy the guest may take the empty site or lie beside it, and the removed atom joins its own pure element (α-rhombohedral B; body-centred cubic Nb), so those energies are lower in a crystal that is poor in that element, and the sites are not for one equilibrium. A binding energy is that gained when an interstitial guest meets a vacancy that is already there. A solubility is the guests per host atom in equilibrium with 1 bar of each named gas, for an ideal gas and guests that don't meet. Above about −2 it only says how far the guest's activity must fall for the solution to be dilute, and any compound that the guest forms with the host would cap it. Values at a temperature count the guest's own harmonic vibrations and its equivalent places, but not the host's vibrations, expansion, melting or changes of phase, which can be worth a decade or two. A relaxation volume is the defect's swelling of the crystal at a fixed shape: the rise in the cell's pressure times its volume, over the bulk modulus for an even scaling of the perfect crystal. A free crystal's can differ much where the crystal is anisotropic or its atoms shift under pressure, and a small one even in sign. The strain energy is roughly what the even swelling would release, and hasn't been taken off.", "known_errors": "We found no sound measurement for this sort of guest and host, so these values are unchecked. In tests, a still finer mesh moved solution and binding energies by up to 0.07 eV (6%) in eight cases, harder datasets at 600 eV by up to 0.04 eV (1%) in six, and a self-consistent density moved five solution energies by up to 0.03 eV (1%). Seventeen metals' vacancies were within 3% of a second program's. The fine mesh's own correction can be 0.6 eV (20 to 60%), so the other methods, which borrow it, aren't wholly independent. The cell's size wasn't tested. Relaxation volumes come from the coarse mesh, and were up to 12% off for five interstitials, and probably about 20% for copper's vacancy, though one doubtful test gave 50%.", "doubts": ["Some of these results are doubtful; see the notes after them."], "host": {"name": "NbB₂", "structure": "AlB₂ type", "space_group": "P6/mmm (191)", "r²SCAN lattice constants, Å": [3.101, 3.101, 3.322], "r²SCAN bulk modulus, under a uniform stretch with no relaxation, GPa": 297, "supercell": "192 sites, about 12 Å or more from their images", "formation energy, eV per atom": {"r²SCAN": -0.76, "r²SCAN+rVV10": -0.77, "PBEsol": -0.79, "RPBE": -0.72}, "r²SCAN mean Bader charges, e": {"Nb": 1.39, "B": -0.7}}, "forms": {"as an interstitial": {"solution energy, eV": {"from Cl₂ gas": {"static": {"r²SCAN": 11.28, "r²SCAN+rVV10": 11.13, "PBEsol": 11.04, "RPBE": 11.26}, "with zero-point energies": {"r²SCAN": 11.35, "r²SCAN+rVV10": 11.2, "PBEsol": 11.11, "RPBE": 11.33}}, "from HCl, leaving H₂": {"static": {"r²SCAN": 12.25, "r²SCAN+rVV10": 12.1, "PBEsol": 11.98, "RPBE": 12.17}, "with zero-point energies": {"r²SCAN": 12.29, "r²SCAN+rVV10": 12.13, "PBEsol": 12.02, "RPBE": 12.21}}}, "agreement": "r²SCAN, r²SCAN+rVV10, PBEsol and RPBE put the static solution energy from Cl₂ gas from 11.04 to 11.28 eV, a spread of 2% of r²SCAN's value.", "log₁₀ of the solubility in this form": {"under Cl₂": {"100 °C": {"r²SCAN": -158.1, "r²SCAN+rVV10": -156.0, "PBEsol": -154.9, "RPBE": -157.9}, "400 °C": {"r²SCAN": -89.9, "r²SCAN+rVV10": -88.8, "PBEsol": -88.1, "RPBE": -89.8}, "800 °C": {"r²SCAN": -58.2, "r²SCAN+rVV10": -57.5, "PBEsol": -57.1, "RPBE": -58.2}}, "under HCl and H₂": {"100 °C": {"r²SCAN": -171.4, "r²SCAN+rVV10": -169.2, "PBEsol": -167.7, "RPBE": -170.3}, "400 °C": {"r²SCAN": -97.5, "r²SCAN+rVV10": -96.3, "PBEsol": -95.4, "RPBE": -96.9}, "800 °C": {"r²SCAN": -63.1, "r²SCAN+rVV10": -62.4, "PBEsol": -61.9, "RPBE": -62.7}}}, "r²SCAN's lowest form": {"form": "The guest lies 1.17 Å from the nearest site, which is one of B.", "guest's nearest atoms' distances, Å": {"B": [1.73]}, "guest's Bader charge, e": -1.0, "guest's Bader volume, Å³": 12.2, "quanta of the guest's vibrations, meV": [55, 55, 61], "relaxation volume, Å³": 24.3, "strain energy of the fixed cell, eV": 0.3, "atoms around the guest (x y z from it, Å)": "B 0.00 0.00 1.73; Nb -1.86 -1.07 -0.72; Nb 0.00 2.15 -0.72; Nb 1.86 -1.07 -0.72; B 0.00 0.00 -2.35; B 1.63 0.94 1.46; B 0.00 -1.88 1.46; B -1.63 0.94 1.46; B 1.57 0.91 -2.21; B 0.00 -1.81 -2.21; B -1.57 0.91 -2.21; B -1.55 -2.67 1.18; B -3.08 -0.01 1.18; B 1.54 2.67 1.18; B 3.08 -0.01 1.18; B 1.55 -2.67 1.18; B -1.54 2.67 1.18"}, "other low forms": [{"static energy over that form, eV": {"r²SCAN": 0.24, "r²SCAN+rVV10": 0.27, "PBEsol": 0.37, "RPBE": 0.27}, "in r²SCAN": {"form": "The guest lies 1.11 Å from the nearest site, which is one of B.", "guest's nearest atoms' distances, Å": {"B": [1.69, 1.69]}, "guest's Bader charge, e": -1.3, "guest's Bader volume, Å³": 12.7, "quanta of the guest's vibrations, meV": [54, 58, 69], "relaxation volume, Å³": 25.6, "strain energy of the fixed cell, eV": 0.34, "atoms around the guest (x y z from it, Å)": "B 1.24 -0.72 -0.89; B -1.24 0.72 -0.89; Nb -0.92 -1.59 1.35; Nb 0.92 1.59 1.35; B -2.47 -0.40 -0.73; B 2.47 0.40 -0.73; B -0.89 2.34 -0.73; B 0.89 -2.34 -0.73; B 0.77 -0.45 2.71; B -0.77 0.45 2.71; Nb -0.79 -1.38 -2.47; Nb 0.79 1.38 -2.47; Nb -2.38 1.37 1.08; Nb 2.38 -1.37 1.08; B -0.74 -3.08 -0.64; B -2.30 -2.19 -0.64; B 2.30 2.19 -0.64; B 0.74 3.08 -0.64"}}]}, "at the B vacancy": {"lone vacancy's formation energy, eV": {"r²SCAN": 0.18, "r²SCAN+rVV10": 0.22, "PBEsol": 0.37, "RPBE": 0.21}, "solution energy, with the making of the vacancy, eV": {"from Cl₂ gas": {"static": {"r²SCAN": 8.09, "r²SCAN+rVV10": 7.97, "PBEsol": 7.99, "RPBE": 8.24}, "with zero-point energies": {"r²SCAN": 8.13, "r²SCAN+rVV10": 8.01, "PBEsol": 8.03, "RPBE": 8.28}}, "from HCl, leaving H₂": {"static": {"r²SCAN": 9.07, "r²SCAN+rVV10": 8.94, "PBEsol": 8.93, "RPBE": 9.15}, "with zero-point energies": {"r²SCAN": 9.07, "r²SCAN+rVV10": 8.95, "PBEsol": 8.93, "RPBE": 9.16}}}, "binding energy, eV": {"static": {"r²SCAN": 3.36, "r²SCAN+rVV10": 3.38, "PBEsol": 3.42, "RPBE": 3.23}, "with zero-point energies": {"r²SCAN": 3.39, "r²SCAN+rVV10": 3.41, "PBEsol": 3.45, "RPBE": 3.27}}, "agreement": "r²SCAN, r²SCAN+rVV10, PBEsol and RPBE put the static binding energy from 3.23 to 3.42 eV, a spread of 6% of r²SCAN's value.", "log₁₀ of the vacancies per host atom that would trap half of the guests": {"100 °C": {"r²SCAN": -46.5, "r²SCAN+rVV10": -46.7, "PBEsol": -47.3, "RPBE": -44.8}, "400 °C": {"r²SCAN": -26.2, "r²SCAN+rVV10": -26.3, "PBEsol": -26.7, "RPBE": -25.2}, "800 °C": {"r²SCAN": -16.8, "r²SCAN+rVV10": -16.8, "PBEsol": -17.1, "RPBE": -16.2}}, "in r²SCAN": {"form": "The guest is on a site of B, 0.62 Å from its centre.", "guest's nearest atoms' distances, Å": {"B": [1.75]}, "guest's Bader charge, e": -1.01, "guest's Bader volume, Å³": 13.6, "quanta of the guest's vibrations, meV": [27, 29, 53], "relaxation volume, Å³": 16.7, "strain energy of the fixed cell, eV": 0.14, "atoms around the guest (x y z from it, Å)": "B 0.00 -1.75 0.00; B -1.71 1.69 0.00; B 1.71 1.69 0.00; Nb 1.67 -0.26 1.86; Nb -1.67 -0.26 1.86; Nb 1.67 -0.26 -1.86; Nb -1.67 -0.26 -1.86; B 1.58 -2.20 0.00; B -1.58 -2.20 0.00; Nb 0.00 2.49 1.68; Nb 0.00 2.49 -1.68; B -3.08 0.63 0.00; B 3.08 0.63 0.00; B -3.06 -1.17 0.00; B 3.06 -1.17 0.00; B 0.00 0.64 -3.32; B 0.00 0.64 3.32"}}, "at the Nb vacancy": {"lone vacancy's formation energy, eV": {"r²SCAN": 1.34, "r²SCAN+rVV10": 1.49, "PBEsol": 1.86, "RPBE": 1.35}, "solution energy, with the making of the vacancy, eV": {"from Cl₂ gas": {"static": {"r²SCAN": 7.58, "r²SCAN+rVV10": 7.44, "PBEsol": 7.39, "RPBE": 7.62}, "with zero-point energies": {"r²SCAN": 7.61, "r²SCAN+rVV10": 7.47, "PBEsol": 7.43, "RPBE": 7.65}}, "from HCl, leaving H₂": {"static": {"r²SCAN": 8.55, "r²SCAN+rVV10": 8.41, "PBEsol": 8.33, "RPBE": 8.53}, "with zero-point energies": {"r²SCAN": 8.55, "r²SCAN+rVV10": 8.41, "PBEsol": 8.33, "RPBE": 8.53}}}, "binding energy, eV": {"static": {"r²SCAN": 5.04, "r²SCAN+rVV10": 5.18, "PBEsol": 5.51, "RPBE": 4.99}, "with zero-point energies": {"r²SCAN": 5.07, "r²SCAN+rVV10": 5.21, "PBEsol": 5.54, "RPBE": 5.02}}, "agreement": "r²SCAN, r²SCAN+rVV10, PBEsol and RPBE put the static binding energy from 4.99 to 5.51 eV, a spread of 10% of r²SCAN's value.", "log₁₀ of the vacancies per host atom that would trap half of the guests": {"100 °C": {"r²SCAN": -69.5, "r²SCAN+rVV10": -71.3, "PBEsol": -75.8, "RPBE": -68.8}, "400 °C": {"r²SCAN": -39.1, "r²SCAN+rVV10": -40.1, "PBEsol": -42.6, "RPBE": -38.7}, "800 °C": {"r²SCAN": -25.0, "r²SCAN+rVV10": -25.6, "PBEsol": -27.2, "RPBE": -24.7}}, "in r²SCAN": {"form": "The guest lies 0.74 Å from the nearest site, which is one of Nb. Site with no atom of its own within 0.7 Å: Nb (0.7 Å from the guest).", "guest's nearest atoms' distances, Å": {"B": [2.21, 2.21, 2.43, 2.43, 2.43, 2.43, 2.8, 2.8, 2.8, 2.8], "Nb": [2.46, 2.46]}, "guest's Bader charge, e": -0.55, "guest's Bader volume, Å³": 13.4, "quanta of the guest's vibrations, meV": [33, 33, 36], "relaxation volume, Å³": 5.8, "strain energy of the fixed cell, eV": 0.02, "atoms around the guest (x y z from it, Å)": "B 0.00 -1.07 -1.93; B 0.00 -1.07 1.93; B -1.61 -0.14 -1.82; B 1.61 -0.14 -1.82; B -1.61 -0.14 1.82; B 1.61 -0.14 1.82; Nb 1.56 -1.90 0.00; Nb -1.56 -1.90 0.00; B -1.55 1.62 -1.68; B 1.55 1.62 -1.68; B -1.55 1.62 1.68; B 1.55 1.62 1.68; B 0.00 2.49 -1.65; B 0.00 2.49 1.65; Nb -3.13 0.74 0.00; Nb 3.13 0.74 0.00; B 0.00 -2.82 -1.69; B 0.00 -2.82 1.69; Nb 0.00 0.75 -3.41; Nb 0.00 0.75 3.41"}}}, "notes_on_the_results": {"doubts": ["In r²SCAN, vacancies of all its elements, in the crystal's own proportions, cost only -0.20 eV each. So the real crystal is probably full of them, and the ideal one may describe it poorly.", "The fixed cell holds 0.30 eV of strain with the lowest interstitial, and in a larger one its energy would probably be lower by half of that or more."]}, "run_times": ["a perfect crystal, relaxed in r²SCAN in VASP, 4 runs (1 to 12 atoms): 56 to 417 s each on 32 vCPUs (AMD EPYC, Intel Xeon).", "a perfect crystal, relaxed in PBEsol in VASP, 3 runs (1 to 12 atoms): 43 to 209 s each on 32 vCPUs (AMD EPYC, Intel Xeon).", "a perfect crystal, relaxed in RPBE in VASP, 3 runs (1 to 12 atoms): 41 to 324 s each on 32 vCPUs (AMD EPYC).", "a perfect crystal, relaxed in r²SCAN+rVV10 in VASP, 3 runs (1 to 12 atoms): 102 to 400 s each on 32 vCPUs (AMD EPYC, Intel Xeon).", "a reference gas, relaxed in r²SCAN in VASP, with its vibrations, 3 runs (2 atoms): 197 to 272 s each on 16 vCPUs (AMD EPYC).", "a reference gas, relaxed in PBEsol in VASP, with its vibrations, 3 runs (2 atoms): 118 to 195 s each on 16 vCPUs (AMD EPYC).", "a reference gas, relaxed in RPBE in VASP, with its vibrations, 3 runs (2 atoms): 90 to 118 s each on 16 vCPUs (AMD EPYC).", "a reference gas, relaxed in r²SCAN+rVV10 in VASP, with its vibrations, 3 runs (2 atoms): 550 to 918 s each on 16 vCPUs (AMD EPYC).", "single points in r²SCAN and r²SCAN+rVV10 in VASP, with Bader charges by critic2, and r²SCAN's levels on the fine mesh, 10 runs (191 to 193 atoms): 3,785 to 13,828 s each on 32 vCPUs (AMD EPYC, Intel Xeon).", "a PBEsol single point in VASP, on the coarse mesh, 10 runs (191 to 193 atoms): 798 to 1,449 s each on 16 vCPUs (AMD EPYC, Intel Xeon).", "a RPBE single point in VASP, on the coarse mesh, 10 runs (191 to 193 atoms): 1,223 to 1,716 s each on 16 vCPUs (AMD EPYC, Intel Xeon).", "a search for forms and paths with the learned potential PET-OMat-S 1.0, which only proposes structures (193 atoms): 1,554 s on 8 vCPUs (AMD EPYC).", "a search for forms and paths with the learned potential PET-MAD-S 1.6, which only proposes structures (193 atoms): 2,653 s on 8 vCPUs (AMD EPYC).", "the choice of the next runs, with any further paths from the learned potential PET-OMat-S 1.0, 7 runs: 2 to 59 s each on 4 vCPUs (AMD EPYC, Intel Xeon).", "a r²SCAN single point in VASP, to screen a proposed structure, 18 runs (192 to 193 atoms): 877 to 1,823 s each on 16 vCPUs (AMD EPYC, Intel Xeon).", "a r²SCAN relaxation in VASP, with the guest's force constants, 4 runs (192 to 193 atoms): 3,153 to 10,663 s each on 32 vCPUs (AMD EPYC, Intel Xeon).", "a r²SCAN search for a saddle in VASP, with the guest's force constants and a descent to its ends, 4 runs (193 atoms): 2,833 to 8,306 s each on 32 vCPUs (AMD EPYC).", "a r²SCAN search for a saddle in VASP, from an elastic band, with the guest's force constants and a descent to its ends (193 atoms): 46,527 s on 32 vCPUs (AMD EPYC).", "PBEsol single points in VASP, with and without spin, 4 runs (192 to 193 atoms): 2,465 to 3,203 s each on 16 vCPUs (AMD EPYC).", "a search for single sites' forms with the learned potential PET-MAD-S 1.6, which only proposes structures, 2 runs (191 atoms): 535 to 598 s each on 4 vCPUs (Intel Xeon).", "a search for single sites' forms with the learned potential PET-OMat-S 1.0, which only proposes structures, 2 runs (191 atoms): 394 to 405 s each on 4 vCPUs (Intel Xeon).", "a r²SCAN relaxation in VASP, 2 runs (191 atoms): 2,281 to 2,402 s each on 32 vCPUs (AMD EPYC).", "a search for the guest's forms at a vacancy with the learned potential PET-OMat-S 1.0, which only proposes structures, 4 runs (192 atoms): 240 to 288 s each on 8 vCPUs (AMD EPYC, Intel Xeon).", "a search for the guest's forms at a vacancy with the learned potential PET-MAD-S 1.6, which only proposes structures, 2 runs (192 atoms): 397 to 525 s each on 8 vCPUs (AMD EPYC)."]}